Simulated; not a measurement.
{"formula": "TiRuC", "space_group": "P-62m", "property": "Bader charges", "method": {"name": "r²SCAN, with Bader's analysis of the density", "program": "our DFT code", "known_error": "In our tests on over 100 crystals, our DFT code's and VASP's mean charges of an element differed by 0.01 e in the median, and by about 0.3 e at most, in perchlorates, where our DFT code's match a calculation with all the electrons."}, "notes": ["Sites are numbered by element in the order of the structure's list, and are given only where an element's atoms differ by 0.05 e or more.", "A Bader charge is not an oxidation state: in a salt it's usually smaller, and in an alloy it also counts how the atoms share the space.", "Our own script averages the atoms' charges, and gives any maximum of the density on a bond between two like atoms of a non-metal or metalloid to those atoms.", "Electrons between the atoms, as in an electride, count as an atom's unless the density has a maximum there."], "caution": "The crystal's structure or ground state is in some doubt; see the notes after the results.", "values": {"mean_charges_e": {"Ti": 1.57, "Ru": -0.22, "C": -1.36}, "charges_of_unlike_sites_e": {"C1": -0.99, "C2": -1.54}, "mean_basin_volumes_Å3": {"Ti": 8.5, "Ru": 14.1, "C": 10.4}}, "structure": {"cell": {"a": 6.038, "c": 3.13}, "sites": [["Ti", "3f", 0.4131, 0, 0], ["Ru", "3g", 0.7523, 0, 0.5], ["C", "1a", 0, 0, 0], ["C", "2d", "1/3", "2/3", 0.5]], "relaxed_in": "r²SCAN", "starting_structure": "a guess, made by putting other elements into a known structure and scaling its cell"}, "ground_state": {"method": "r²SCAN", "program": "our DFT code", "energy_above_hull_meV_per_atom": 328, "magnetic_order": "ferromagnetic", "kind_of_order_is_decided_in_this_method": false}, "notes_on_the_results": {"notes": ["The remaining notes are on the crystal's structure and ground state.", "The magnetic order is undecided, since the lowest states are too close to rank with confidence. DFT often gives a metal weak moments that the real one lacks, so this one's may not be real."]}, "run_times": {"this_property": ["Our DFT code, r²SCAN single point with Bader charges (9 atoms, 1,024 k-points, spin-polarised): 1.9 min on 4 vCPUs (AMD EPYC)."]}}